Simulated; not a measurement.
{"film": "amorphous In–Mg–Zn oxide (In:Mg:Zn = 3:1:2)", "atoms_in_a_cell": {"In": 36, "Mg": 12, "Zn": 24, "O": 90}, "method": "Plane-wave PAW calculations in our DFT code, on periodic amorphous cells of 52 to 72 metal atoms, which a learned potential quenched and r²SCAN relaxed. The other methods are single points there, and the nuclei are at rest. DD-PBE0 has 1/ε∞ of exact exchange, and HISS is a double range-separated hybrid. DD-RSH-CAM has Thomas and Fermi's range here, counting any filled outer d shells, which isn't fitted to ε(q) as the published method's is. In the gaps that share is 0.265 and that range 1.26 Å⁻¹, while for ε∞ DD-PBE0's share is 1.11 over r²SCAN's ε∞ of the cell. The structures are from the one k-point (¼, ¼, ¼), and the levels and masses from a 2×2×2 mesh that includes Γ. Permittivities are by perturbation theory, with the field on a shifted 2×2×2 mesh in r²SCAN, and at that one k-point in DD-PBE0, which lowered a hybrid's ε∞ by 1% in a cell of InGaZnO₄. The middle of the smooth cutoff is at 540 eV, or 510 in the hybrids and 570 in TASK, and the ageing's trials were at 330.", "film's_making": "The film is modelled by 6 cubic and periodic cells of 162 atoms, with no surface and no hydrogen of their own. They're fully oxidised (In at +3, Mg at +2, Zn at +2), so no cation dopes them, and they have no carriers. A learned potential cooled each from a melt, at 30 K/ps from 1,900 to 700 K, at no pressure. Its cations began mixed at random, and cells so small can't show whether they would separate. 1 more of this film's cells was dropped for beginning to crystallise. r²SCAN relaxed the cells to zero pressure, though a cube keeps a shear stress, mostly of 1 to 2 GPa, and aged them: it put a vacancy (neutral, and +2) or a proton at each O, or a hydride beside each metal atom, relaxed, undid that and relaxed again, and kept forms that were over 0.04 eV lower with no O–O or metal–metal bond. A wider search can still find lower ones. A sputtered or ALD film isn't made so, and its structure may differ.", "definitions": "The gap is from the highest filled level to the lowest empty one. The former is a localised tail state, so it isn't a Tauc gap. An edge's zero is the electrostatic potential within 0.5 Å of the O nuclei, less the free atom's, as a mean. It depends on the PAW datasets, so only changes between films in one method mean anything. Those aren't band offsets, since the zero moves with O's neighbours, as a core level does. The mass is the mean of three at the conduction band's minimum, with no carriers. The ions' part is harmonic and at fixed strain, and one soft mode can raise it greatly, so a film's is its cells' median. A metal atom is bonded to each O within 2.65 Å for In, 2.65 Å for Mg and 2.5 Å for Zn. The number of atoms that a state is spread over is the inverse of the sum of their shares' squares. Bragg strength is the mean of the three largest |⟨exp(ik·r)⟩|², and crystal-like atoms are counted by Steinhardt's q₆, each for the more ordered of the cations and the anions. A cell that passed 0.35 or 25% was dropped.", "known_errors": "The following tests are of the same methods in amorphous In–Ga–Zn oxides, and not in this film. In one cell of InGaZnO₄, Γ alone gave gaps within 0.05 eV (1.1%) of this mesh's in r²SCAN, TASK, HSE06, PBE0, DD-RSH-CAM and G₀W₀, and finer meshes raised r²SCAN's ε∞ by 0.4%. G₀W₀'s gap there, at Γ, was 21% wider from HSE06 than from r²SCAN. Before any ageing, eight cells of InGaZnO₄ that were three times as large had mean gaps at Γ 11 ± 4% narrower in r²SCAN and 7 ± 2% in HSE06 than eight of 168 atoms (with standard errors). So the gap isn't converged in size, probably since a larger cell holds a deeper tail state. In r²SCAN those cells were 1.3 ± 0.8% denser, and their mean bonds 0.1 to 0.2% longer. For ten cells drawn at random across the films, r²SCAN in VASP (at 600 eV, with its own PAW datasets) gave gaps at Γ 1.2 to 2.7% narrower than our DFT code's, and pressures of 0.8 to 1.1 GPa, which our DFT code's stiffnesses turn into 0.8 to 1.2% more volume. With harder datasets, at 750 eV and Γ alone, one of them had −0.6 GPa.", "lab_check": "Measured amorphous oxides with Sn, Si or Mg were compared with the nearest of our films, or with a mean of two. Films with W, Al, Hf or any other added cation weren't checked, nor were any masses, edges or permittivities. Four densities, of In–Si and In–Sn oxides, were 7.2% off in r²SCAN (root mean square), and their changes by 60% of the measured ones, which misses our bars of 5 and 50%. In–Si's three were 5 to 9% too high and In–Sn's 4% too low, but they were measured in different ways. With no bar set, ours were 16 and 21% denser than an ALD Sn–Zn oxide and SnO₂ from solution. The peaks of nine In–O, Sn–O and Zn–O bond lengths were 0.8% off (root mean square), within our bar of 2%. Against six measured gaps of oxides with Sn or Mg, HSE06's were 17 to 45% too narrow (31% on average), which misses our bar of 15%, r²SCAN's 63% and TASK's 36%, while DD-RSH-CAM's were on average 18% too wide. HISS's and DD-PBE0's were 12 and 15% off, either way (root mean squares). No method gave the changes from film to film better than guessing none, though the papers' ways of reading a gap differ by about as much as their films do. A measured gap is an extrapolated onset, which leaves out the tail states that set these.", "cell": 4, "structure_in_r²SCAN": {"cube's_side_Å": 12.8305, "positions_Å": ["In 6.529 8.873 6.440", "In 4.643 8.523 11.255", "In 4.083 4.351 11.826", "In 3.116 9.066 6.427", "In 4.472 1.115 1.248", "In 10.550 9.562 1.118", "In 4.536 6.601 1.230", "In 11.740 0.437 6.103", "In 10.385 10.621 4.801", "In 11.433 8.894 10.076", "In 1.085 9.655 3.833", "In 0.073 2.804 11.289", "In 4.564 10.546 3.708", "In 5.869 12.102 11.686", "In 8.422 0.499 4.507", "In 11.188 5.924 0.152", "In 1.810 9.009 9.484", "In 7.132 9.229 9.377", "In 7.489 2.228 1.721", "In 0.519 4.606 4.757", "In 12.559 3.248 7.868", "In 8.992 10.831 11.465", "In 8.373 5.961 1.800", "In 7.847 5.501 8.164", "In 12.240 11.714 10.901", "In 8.905 7.480 11.332", "In 4.443 6.779 8.275", "In 7.316 2.271 11.467", "In 9.839 3.932 3.605", "In 6.835 2.965 6.011", "In 3.309 3.823 2.974", "In 6.724 9.023 0.810", "In 9.461 11.433 8.039", "In 12.318 7.986 6.065", "In 2.032 0.195 3.555", "In 11.894 6.155 9.195", "Mg 11.866 12.675 3.098", "Mg 6.522 5.793 11.000", "Mg 4.822 1.353 4.080", "Mg 6.667 11.777 6.332", "Mg 10.667 7.740 3.525", "Mg 0.474 10.910 7.426", "Mg 6.750 11.963 1.900", "Mg 1.509 4.689 0.819", "Mg 4.088 11.274 8.931", "Mg 2.563 8.841 0.671", "Mg 0.377 7.490 1.891", "Mg 9.218 2.117 8.116", "Zn 2.233 4.156 9.494", "Zn 10.495 3.026 0.592", "Zn 4.111 1.305 10.478", "Zn 1.470 0.680 8.900", "Zn 6.930 12.814 8.921", "Zn 0.120 1.607 1.248", "Zn 6.035 4.261 3.535", "Zn 10.778 4.967 6.513", "Zn 1.679 1.378 6.031", "Zn 5.446 6.637 4.801", "Zn 1.675 5.964 7.195", "Zn 9.858 0.128 1.117", "Zn 7.837 9.550 3.798", "Zn 8.179 6.276 5.044", "Zn 4.628 0.825 6.812", "Zn 10.063 0.887 10.862", "Zn 9.729 4.180 10.419", "Zn 1.389 6.714 11.502", "Zn 2.774 11.778 11.491", "Zn 2.756 6.834 3.789", "Zn 0.336 11.166 1.016", "Zn 3.447 3.972 6.213", "Zn 9.511 7.920 7.206", "Zn 5.053 3.762 8.724", "O 7.252 11.223 10.203", "O 0.695 4.996 8.656", "O 7.644 10.361 7.555", "O 11.222 4.000 11.707", "O 8.789 9.098 0.026", "O 5.217 10.381 5.712", "O 3.833 3.125 10.114", "O 7.126 7.910 4.707", "O 1.337 4.466 2.865", "O 10.686 4.530 1.779", "O 8.355 0.341 7.651", "O 4.383 3.329 4.678", "O 11.372 3.936 5.000", "O 0.934 2.438 9.435", "O 0.405 6.237 0.318", "O 3.342 0.676 5.360", "O 10.924 6.940 10.970", "O 12.316 10.946 4.063", "O 11.198 7.638 1.546", "O 2.488 7.608 7.951", "O 12.563 5.956 6.352", "O 11.164 10.102 11.820", "O 5.604 2.541 2.540", "O 1.081 11.314 12.051", "O 2.353 5.645 5.297", "O 0.935 9.452 6.130", "O 9.079 12.750 12.226", "O 10.815 4.453 8.548", "O 8.190 11.209 4.993", "O 3.567 4.542 1.001", "O 4.649 5.800 3.254", "O 0.399 7.592 10.053", "O 2.515 8.424 11.439", "O 6.390 0.863 5.360", "O 4.572 8.770 0.559", "O 10.438 0.009 4.520", "O 8.232 0.357 2.415", "O 9.628 9.441 3.087", "O 5.036 2.668 7.192", "O 11.084 1.856 7.444", "O 6.083 0.981 10.339", "O 8.673 2.723 0.130", "O 11.164 11.501 1.465", "O 9.242 9.169 9.958", "O 0.742 0.063 7.285", "O 9.034 2.333 10.107", "O 3.041 1.745 2.606", "O 11.260 7.904 8.110", "O 5.887 5.494 9.062", "O 0.059 10.352 9.332", "O 10.369 8.557 5.526", "O 2.049 4.884 11.341", "O 3.115 8.695 4.362", "O 6.642 7.053 1.489", "O 0.941 9.423 1.625", "O 0.338 0.927 4.598", "O 12.746 7.757 3.897", "O 2.534 7.196 1.860", "O 6.358 10.077 2.699", "O 2.606 11.093 3.492", "O 1.294 3.238 6.361", "O 2.615 10.360 8.054", "O 5.056 12.538 2.795", "O 6.147 3.962 11.675", "O 0.711 12.809 1.963", "O 9.440 6.169 3.616", "O 4.841 7.574 6.389", "O 9.229 6.008 6.647", "O 8.580 2.586 4.742", "O 4.736 6.369 11.865", "O 4.377 10.730 10.890", "O 11.971 0.922 11.296", "O 0.974 2.893 0.256", "O 9.087 6.011 12.772", "O 7.811 4.149 2.624", "O 3.399 4.924 7.938", "O 11.075 1.537 1.767", "O 6.814 7.987 11.157", "O 2.970 12.784 9.685", "O 6.884 10.992 0.211", "O 10.294 11.930 9.862", "O 3.913 0.341 12.251", "O 11.148 11.272 6.826", "O 6.640 5.043 5.306", "O 5.385 12.261 7.847", "O 7.641 7.699 7.873", "O 7.879 3.479 7.704", "O 5.018 8.671 9.115", "O 6.375 0.980 0.311", "O 8.424 5.619 10.170"], "greatest_shear_stress_from_being_held_cubic_GPa": 2.3}, "network_in_r²SCAN": {"percent_of_atoms_by_their_number_of_bonds": {"In": {"4": 8, "5": 61, "6": 28, "7": 3}, "Mg": {"4": 25, "5": 50, "6": 25}, "Zn": {"3": 8, "4": 75, "5": 17}, "O": {"3": 19, "4": 77, "5": 4}}, "bonds'_quartiles_Å": {"In–O": [2.094, 2.159, 2.212], "Mg–O": [2.011, 2.058, 2.11], "Zn–O": [1.934, 1.976, 2.047]}, "percent_of_linked_polyhedra_that_share": {"a corner": 73, "an edge": 27, "a face": 1}, "radius_of_a_cell's_widest_void_to_the_nuclei_Å": 2.5, "Bragg_strength": 0.17, "percent_of_crystal-like_atoms": 0, "mean_Bader_charges_e": {"In": 1.9, "Mg": 1.75, "Zn": 1.28, "O": -1.34}}, "edge_states_in_HSE06": {"highest_filled": {"atoms_that_it_is_spread_over": 6, "percent_on": {"In": 2, "Mg": 1, "Zn": 8, "O": 89}}, "lowest_empty": {"atoms_that_it_is_spread_over": 144, "percent_on": {"In": 31, "Mg": 4, "Zn": 14, "O": 50}}}, "warnings_on_these_values": ["permittivities: soft_polar_mode", "DD-PBE0's ε∞: coarse_field_mesh"], "values": {"gap, in eV": {"r²SCAN": 1.04, "TASK": 1.93, "HSE06": 2.06, "HISS": 2.95, "DD-PBE0": 2.89, "DD-RSH-CAM": 3.65}, "valence edge against a reference at the O atoms, in eV": {"r²SCAN": -10.24, "TASK": -10.77, "HSE06": -11.02, "HISS": -12.07, "DD-PBE0": -11.54, "DD-RSH-CAM": -12.36}, "conduction edge against a reference at the O atoms, in eV": {"r²SCAN": -9.21, "TASK": -8.84, "HSE06": -8.97, "HISS": -9.12, "DD-PBE0": -8.65, "DD-RSH-CAM": -8.71}, "electron's effective mass, in m₀": {"r²SCAN": 0.225, "TASK": 0.289, "HSE06": 0.253}, "optical permittivity ε∞": {"r²SCAN": 4.23, "DD-PBE0": 3.74}, "ions' part of the static permittivity": {"r²SCAN": 8.9}, "density, in g/cm³": {"r²SCAN": 5.84}, "mean In–O bond, in Å": {"r²SCAN": 2.165}, "mean Mg–O bond, in Å": {"r²SCAN": 2.09}, "mean Zn–O bond, in Å": {"r²SCAN": 1.998}, "mean number of bonds of In": {"r²SCAN": 5.25}, "mean number of bonds of Mg": {"r²SCAN": 5.0}, "mean number of bonds of Zn": {"r²SCAN": 4.08}, "mean number of bonds of O": {"r²SCAN": 3.86}}, "ageing_in_r²SCAN": {"trials": 531, "distinct_lower_forms_found,_summed_over_their_rounds": 4, "lower_forms_taken": 2, "each_cell's_fall_in_energy_eV": [0.23], "like_trials_afterwards_at_random_sites": 24, "falls_of_over_0.04_eV_in_those": []}, "note_on_the_runs": "A run of the ageing, or of its test, holds up to about 50 relaxations, of which only the longest gives the steps and atoms below. A figure in a warning there is one run's.", "run_times": ["anneals by molecular dynamics, and relaxations with a learned potential, and not DFT, 3 runs (162 atoms): 89 to 756 s each on one shared H100.", "r²SCAN relaxation of the atoms and the volume, in our DFT code, 3 runs (162 atoms): 36 to 49 s each on 16 vCPUs (AMD EPYC, Intel Xeon).", "rough r²SCAN relaxations that age the cell, in our DFT code, 177 runs (161 to 163 atoms): 206 to 2,062 s each on 8 vCPUs (AMD EPYC, Intel Xeon).", "r²SCAN relaxations of the ageing's lower forms, in our DFT code, 2 runs (162 atoms): 50 to 130 s each on 16 vCPUs (Intel Xeon).", "permittivities by perturbation theory, in r²SCAN and then DD-PBE0, in our DFT code (162 atoms): 84 s on one H100.", "single points in r²SCAN, TASK, HSE06, HISS, DD-PBE0, DD-RSH-CAM, with the search for lower states, in our DFT code (162 atoms): 197 s on one H100.", "effective masses by perturbation theory, in r²SCAN, TASK and HSE06, in our DFT code (162 atoms): 28 s on one H100.", "r²SCAN relaxations that test the cell's ageing, in our DFT code (162 atoms): 2,436 s on 16 vCPUs (Intel Xeon)."]}